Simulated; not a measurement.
{"formula": "Sn3O4", "space_group": "P4_2/mbc", "property": "lattice thermal conductivity", "of": {"temperature_K": 600}, "method": {"name": "the phonons' Boltzmann equation with three-phonon, four-phonon and isotope scattering, and wave-like tunnelling between branches, on forces from r²SCAN", "program": "The DFT code, phono3py 4.13 and FourPhonon 1.3, with our own scripts for the force constants", "known_error": "In our test of r²SCAN near 300 K on 44 crystals that are bonded in three dimensions, it lay typically 13% above single crystals' measured values and 50% above polycrystals', and one in ten was off by a factor of 2."}, "notes": ["The conductivity is a mean over directions, for the perfect lattice as it is at 0 K, whether or not that survives to this temperature.", "The force constants were fitted to the forces in 50 randomly displaced supercells, with Born charges found by perturbation theory with r²SCAN.", "The strongest bonds set the cubic forces' share, which says little of a loosely held atom.", "The carriers' medians are weighted by the heat that each mode carries, and that of the free path needn't be the product of the other two. These medians follow whichever modes still carry the heat, so more scattering can raise them.", "Branches are counted from the lowest at each wavevector.", "The phonons' mesh has 225 wavevectors, and a listed mode's share of the heat is that of all its equivalent wavevectors together. The modes nearest Γ also stand for the longer waves that the mesh misses, so their shares, and those of the lowest frequencies, depend on the mesh.", "Tunnelling between branches is in the conductivity, and is left out of the shares of the heat and of the medians.", "An element's sites are numbered in the order in which the structure lists them.", "Wavevectors q are in the reciprocal axes of the conventional cell.", "The values leave out spin–orbit coupling.", "The remaining notes are on the crystal's structure and ground state.", "The gap in r²SCAN is typically 20 to 30% too narrow, by our tests."], "values": {"conductivity_W_per_m_K": 3.4, "conductivity_by_axis_W_per_m_K": {"a": 2.6, "b": 2.6, "c": 4.8}, "isotopically_pure_conductivity_W_per_m_K": 3.4, "conductivity_in_100_nm_grains_W_per_m_K": 2.4, "conductivity_by_axis_within_one_100_nm_grain_W_per_m_K": {"a": 1.8, "b": 1.8, "c": 3.4}, "frequency_below_which_heat_is_carried_in_100_nm_grains_cm-1": {"50%": 45, "90%": 234}, "percent_of_heat_by_the_lowest_three_branches_in_100_nm_grains": 55, "lattice_thermal_diffusivity_mm2_per_s": 1.4, "isochoric_heat_capacity_MJ_per_m3_K": 2.34, "heat_carriers": {"median_free_path_nm": 40, "median_speed_km_per_s": 2.2, "median_lifetime_ps": 15, "percent_of_heat_capacity_that_carries_half_the_heat": 0.68}, "frequency_below_which_heat_is_carried_cm-1": {"50%": 36, "90%": 183}, "percent_of_heat_by_frequency_cm-1": {"0 to 50": 69, "50 to 100": 13, "100 to 150": 6, "150 to 200": 4, "200 to 250": 3, "250 to 300": 3, "over 300": 3}, "percent_of_heat_by_branch": {"1": 25, "2": 22, "3": 22, "4": 3, "5": 2, "6": 1, "7 to 84": 25}, "modes_that_carry_the_most_heat": [{"branch": 3, "at": "q = (1/5, 0, 1/9)", "equivalent_wavevectors": 8, "frequency_cm-1": 37, "speed_km_per_s": 3.8, "lifetime_ps": 24, "percent_of_heat": 5.9}, {"branch": 3, "at": "q = (0, 0, 1/9)", "equivalent_wavevectors": 2, "frequency_cm-1": 30, "speed_km_per_s": 4.7, "lifetime_ps": 67, "percent_of_heat": 5.7}, {"branch": 3, "at": "q = (1/5, 0, 0)", "equivalent_wavevectors": 4, "frequency_cm-1": 27, "speed_km_per_s": 3.4, "lifetime_ps": 36, "percent_of_heat": 4.4}, {"branch": 1, "at": "q = (1/5, 0, 1/9)", "equivalent_wavevectors": 8, "frequency_cm-1": 23, "speed_km_per_s": 2.2, "lifetime_ps": 50, "percent_of_heat": 4.3}, {"branch": 2, "at": "q = (1/5, 0, 0)", "equivalent_wavevectors": 4, "frequency_cm-1": 20, "speed_km_per_s": 2.6, "lifetime_ps": 47, "percent_of_heat": 3.5}, {"branch": 1, "at": "q = (1/5, 0, 0)", "equivalent_wavevectors": 4, "frequency_cm-1": 16, "speed_km_per_s": 2.0, "lifetime_ps": 72, "percent_of_heat": 3.2}, {"branch": 2, "at": "q = (1/5, 1/5, 1/9)", "equivalent_wavevectors": 8, "frequency_cm-1": 32, "speed_km_per_s": 2.7, "lifetime_ps": 28, "percent_of_heat": 3.2}, {"branch": 2, "at": "q = (1/5, 0, 1/9)", "equivalent_wavevectors": 8, "frequency_cm-1": 23, "speed_km_per_s": 2.3, "lifetime_ps": 33, "percent_of_heat": 3.0}], "heat_capacity_weighted_anharmonic_linewidth_percent_of_frequency": 3.9, "cubic_forces_at_classical_thermal_displacements_percent_of_harmonic": 24, "four_phonon_percent_of_heat_carrying_phonons_scattering": 13, "tunnelling_percent_of_conductivity": 13}, "structure": {"cell": {"a": 8.679, "c": 6.221}, "sites": [["Sn", "4d", 0, 0.5, 0.25], ["Sn", "8h", 0.1482, 0.1657, 0], ["O", "8g", 0.3314, 0.8314, 0.25], ["O", "8h", 0.1002, 0.6245, 0]], "relaxed_in": "r²SCAN", "starting_structure": "a guess, made by putting other elements into another crystal's structure, and relaxing or resizing it with learned potentials"}, "ground_state": {"method": "r²SCAN", "program": "dft", "energy_above_hull_meV_per_atom": 38, "magnetic_order": "none"}, "notes_on_the_results": {"notes": ["The conductivity would be 15% higher without four-phonon scattering, and 1% lower in the relaxation-time approximation.", "Our own correction for the longest sound waves, which phono3py's mesh samples poorly, gives 13% of the conductivity.", "The grains' walls are taken to scatter every phonon. The conductivity in grains includes 0.42 W/(m K) of tunnelling, which was calculated again with the walls' scattering added to the modes' widths. The values by axis within one grain include tunnelling.", "Tunnelling isn't calculated again for the mean values without four-phonon scattering and with one isotope of each element, but is held at 0.42 W/(m K).", "By the fitted force constants, the lowest optical mode at Γ is 53 cm⁻¹, moving the atoms mostly along c, with 90% of its kinetic energy on Sn (83% on Sn2); and the lowest mode of the waves that double the cell, at M, is 20 cm⁻¹, moving the atoms mostly perpendicular to c, with 86% of its kinetic energy on Sn (50% on Sn2 and 36% on Sn1) and 14% on O. Under 40 cm⁻¹ the fit can be off by tens of cm⁻¹, and can hide a weak instability. A mode can be low because its atoms are heavy, so these shares needn't show which atom is held most loosely.", "A separate calculation of its harmonic spectrum, by frozen waves, found no imaginary mode at its own wavevectors.", "The remaining notes are on the crystal's structure and ground state.", "The crystal's relaxation began in space group Pbam with 28 atoms in the primitive cell, and ended within 0.03 Å of the higher symmetry of space group P4_2/mbc."]}, "run_times": {"this_property": ["Drawing of randomly displaced supercells: 2 s on 4 vCPUs (AMD EPYC).", "r²SCAN single point, 54 runs: from 17 s (112 atoms, 3 k-points) to 2.5 min (140 atoms, 6 k-points) on 16 vCPUs, summing to 37 min.", "r²SCAN DFPT permittivity and Born charges with their ground state (28 atoms, 45 k-points, further k-points of its own for the field's response): 35 s on 16 vCPUs (AMD EPYC).", "phono3py and FourPhonon, phonon Boltzmann transport with three-phonon scattering and randomly sampled four-phonon processes, after a fit of force constants to given forces (28 atoms, 225 three-phonon q-points): 6.2 min on 16 vCPUs (Intel Xeon).", "Together these used 12 vCPU-hours."]}}